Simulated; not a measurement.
{"material": "P6₃/m Ca₅P₃O₁₂F(10-11) on Pnma SnS(100)", "family": "junctions of semiconductors and insulators", "design": {"substrate": "SnS", "film": "Ca5P3O12F", "fit": 1}, "method": "One abrupt interface between two stoichiometric slabs in vacuum, at 0 K, with the film strained to the substrate. Indices are on the axes of each space group's standard setting. Each crystal was relaxed beforehand in r²SCAN+rVV10 in VASP. The learned potential PET-MAD ranked its faces and endings, and with D3 chose the arrangement, and but for magnetic metals and some other magnets set the film's thinning and inner displacements and each slab's far face, which DFT holds as they are. r²SCAN+rVV10 in our DFT code (PAW, 480 eV, dipole correction) relaxed up to 6 Å on each side of the interface, and the same atoms of each slab alone, for up to three pairs of endings. The values are those of the pair with the highest work of separation less the cost of its two cuts, which is the potential's less what the bare slabs gain in DFT. Band edges are those of the unstrained bulk crystals in HSE06, plus any spin–orbit shift from r²SCAN in VASP, lined up by the atoms' potentials in each slab's middle, and followed to the interface along any field there.", "check_against_measurements": {"summary": "The valence offsets were compared with published measurements on 103 pairs, whatever face was measured, and the conduction offsets on 40, many of them derived from measured gaps. They were 0.91 and 0.93 eV off (root mean square). Half of the valence offsets were within 0.38 eV, but 19 missed by over 1 eV, and the worst by 3.9 eV. Sorted afterwards, those with a face that is said to be made neutral by a partly filled plane, or with a warning of a field, did no better than predicting no change, and those with a gap of over 6 eV were about 1.2 eV off. The work and the dipole are unchecked. About a fifth of the library was added after this comparison: most of its magnets, ordered alloys and semimetals, every crystal of over 24 atoms, and those with Pr, Nd or a noble gas.", "properties": {"valence offset": {"bar": "missed, with a mean error in a change of 0.92 eV, against a bar of 0.35 and 1.76 for predicting no change", "least_change_taken_as_resolved": "0.95 eV"}, "conduction offset": {"bar": "missed, with a mean error in a change of 0.70 eV, against a bar of 0.35 and 1.42 for predicting no change", "least_change_taken_as_resolved": "0.95 eV"}}}, "warnings": ["Only those faces of Ca₅P₃O₁₂F that have small cells were tried, so it may have one of lower energy.", "Nothing tests how far the two crystals would react in time, or whether this interface could be grown. Other faces, endings or oxygen contents can give very different values."], "caution": "Some of these results are doubtful; see the notes after them.", "substrate": {"formula": "SnS", "space_group": "Pnma", "lattice_lengths_A": [11.164, 3.962, 4.426], "face": "(100)", "cells_in_the_ending": 1, "outer_planes_before_relaxing": "Sn, S at 0.3 Å, S at 2.6 Å, Sn at 2.9 Å", "on_the_relaxed_bare_face": "each element's outermost atom lies at a depth of 0.0 Å for Sn and 0.4 Å for S", "hse06_gap_eV": 1.23, "r2scan_rvv10_gap_without_spin_orbit_coupling_eV": 1.05, "spin_orbit_coupling_included": true, "bare_ionisation_energy_eV": 4.74, "bare_electron_affinity_eV": 3.51}, "film": {"formula": "Ca5P3O12F", "space_group": "P6_3/m", "lattice_lengths_A": [9.32, 9.32, 6.859], "face": "(10-11)", "cells_in_the_ending": 1, "outer_planes_before_relaxing": "O, Ca at 0.4 Å, O₂ at 0.9 Å, CaPO at 1.3 Å (the cut goes through a plane of Ca₂, and leaves it partly filled, with Ca)", "on_the_relaxed_bare_face": "each element's outermost atom lies at a depth of 0.0 Å for O, 0.9 Å for Ca, 1.3 Å for P and 1.4 Å for F", "note": "The lattice lengths are the unstrained crystal's, and the bare levels the strained film's.", "hse06_gap_eV": 7.54, "r2scan_rvv10_gap_without_spin_orbit_coupling_eV": 6.38, "spin_orbit_coupling_included": false, "bare_ionisation_energy_eV": 7.47, "bare_electron_affinity_eV": -0.08}, "fit": "1 cell of Ca₅P₃O₁₂F(10-11) on 6 of SnS(100), with [1-210] along [012], in 105.2 Å² and 264 atoms; the film is strained by +4.1% and +2.4% in the plane and −2.0% along its normal", "values": {"valence_offset_eV": -3.16, "conduction_offset_eV": 3.15, "work_of_separation_J_per_m2": 0.38, "shortest_distance_across_A": 2.24, "interface_dipole_eV": -0.43, "alignment": "straddling (type I), with the lower conduction edge in SnS and the higher valence edge in SnS"}, "standard_errors": {}, "definitions": {"valence_offset_eV": "The film's valence edge less the substrate's.", "conduction_offset_eV": "The film's conduction edge less the substrate's.", "work_of_separation_J_per_m2": "The energy to part the interface into two relaxed slabs, with the film still strained.", "shortest_distance_across_A": "The shortest distance between an atom of the substrate and one of the film.", "interface_dipole_eV": "How far joining raises the film's levels against the substrate's, from where a common vacuum level puts them."}, "search": ["the learned potential PET-MAD, with D3's dispersion, relaxed 32 placings, and has a work of separation of 0.41 J/m² for this one", "SnS ends, before relaxing and in one cell of its face, in Sn, S at 0.3 Å, S at 2.6 Å, Sn at 2.9 Å", "Ca₅P₃O₁₂F ends, before relaxing and in one cell of its face, in O, Ca at 0.4 Å, O₂ at 0.9 Å, CaPO at 1.3 Å (the cut goes through a plane of Ca₂, and leaves it partly filled, with Ca)"], "other_endings": [], "bonding": "shortest distance across 2.24 Å (O–Sn, the film's atom first); contacts within 1.17 times their covalent radii and 0.7 Å of both atoms' shortest: O–Sn 1.0 per nm² at 2.24 Å, Ca–S 1.9 per nm² at 2.91–3.14 Å, Ca–Sn 1.0 per nm² at 3.36 Å", "structure": {"cell_A": [[3.962, 8.852, 0.0], [-7.924, 8.852, 0.0], [0.0, 0.0, 56.0]], "symbols": "Sn S S Sn Sn S S Sn Sn S S Sn Sn S S Sn Sn S S Sn Sn S S Sn Sn S S Sn Sn S S Sn Sn S S Sn Sn S S Sn Sn S S Sn Sn S S Sn Sn S S Sn Sn S S Sn Sn S S Sn Sn S S Sn Sn S S Sn Sn S S Sn Sn S S Sn Sn S S Sn Sn S S Sn Sn S S Sn Sn S S Sn Sn S S Sn O Ca O O P O Ca Ca F O O P O O O Ca O O P O Ca Ca O P O O Ca O O O P O O F Ca Ca O P O O O Ca Ca O O O P O Ca Ca F O O P O O O Ca O O P O Ca Ca O P O O Ca O O O P O O F Ca Ca O P O O O Ca Ca O O O P O Ca Ca F O O P O O O Ca O O P O Ca Ca O P O O Ca O O O P O O F Ca Ca O P O O O Ca Ca O O O P O Ca Ca F O O P O O O Ca O O P O Ca Ca O P O O Ca O O O P O O F Ca Ca O P O O Ca O", "substrate_atoms": 96, "positions_from_the_learned_potential_A": [[-1.0, 8.39, 6.66], [-2.98, 6.66, 7.02], [-1.0, 8.86, 9.22], [-2.98, 6.16, 9.57], [-0.99, 7.2, 12.27], [-2.97, 4.5, 12.62], [-0.99, 6.71, 14.86], [-2.97, 4.98, 15.21], [-0.99, 8.3, 17.85], [-2.97, 6.57, 18.2], [-0.99, 8.78, 20.44], [-2.97, 6.08, 20.79], [-0.97, 7.23, 23.52], [-2.96, 4.47, 23.39], [-0.98, 6.64, 26.05], [-2.99, 4.82, 26.13], [-1.0, 12.82, 6.66], [-2.98, 11.09, 7.02], [-1.0, 13.29, 9.22], [-2.98, 10.59, 9.57], [-0.99, 11.62, 12.27], [-2.97, 8.92, 12.62], [-0.99, 11.13, 14.86], [-2.97, 9.41, 15.21], [-0.99, 12.72, 17.85], [-2.97, 11.0, 18.2], [-0.99, 13.21, 20.44], [-2.97, 10.51, 20.79], [-0.99, 11.62, 23.41], [-2.98, 8.93, 23.88], [-1.0, 11.17, 26.04], [-2.95, 9.44, 26.44], [-4.96, 8.39, 6.66], [-2.98, 15.51, 7.02], [-4.96, 8.86, 9.22], [-2.98, 15.02, 9.57], [-4.95, 7.2, 12.27], [-2.97, 13.35, 12.62], [-4.95, 6.71, 14.86], [-2.97, 13.83, 15.21], [-4.95, 8.3, 17.85], [-2.97, 15.42, 18.2], [-4.95, 8.78, 20.44], [-2.97, 14.93, 20.79], [-5.0, 7.24, 23.6], [-2.96, 13.34, 23.92], [-4.99, 6.75, 26.22], [-2.92, 13.77, 26.48], [-4.96, 12.82, 6.66], [0.99, 2.23, 7.02], [-4.96, 13.29, 9.22], [-6.94, 10.59, 9.57], [-4.95, 11.62, 12.27], [-6.93, 8.92, 12.62], [-4.95, 11.13, 14.86], [-6.93, 9.41, 15.21], [-4.95, 12.72, 17.85], [-6.93, 11.0, 18.2], [-4.95, 13.21, 20.44], [-6.93, 10.51, 20.79], [-4.93, 11.55, 23.55], [-6.93, 8.97, 23.82], [-4.97, 11.2, 26.15], [-7.02, 9.53, 26.63], [2.97, 8.39, 6.66], [0.99, 6.66, 7.02], [2.96, 8.86, 9.22], [0.98, 6.16, 9.57], [2.97, 7.2, 12.27], [0.99, 4.5, 12.62], [2.97, 6.71, 14.86], [0.99, 4.98, 15.21], [2.97, 8.3, 17.85], [0.99, 6.57, 18.2], [2.97, 8.78, 20.44], [0.99, 6.08, 20.79], [3.03, 7.23, 23.63], [1.02, 4.46, 23.74], [-4.95, 15.46, 26.28], [1.06, 4.74, 26.27], [-1.0, 3.97, 6.66], [0.99, 11.09, 7.02], [-1.0, 4.43, 9.22], [0.98, 10.59, 9.57], [-0.99, 2.77, 12.27], [0.99, 8.92, 12.62], [-0.99, 2.28, 14.86], [0.99, 9.41, 15.21], [-0.99, 3.87, 17.85], [0.99, 11.0, 18.2], [-0.99, 4.36, 20.44], [0.99, 10.51, 20.79], [-1.0, 2.72, 23.4], [1.01, 8.95, 23.94], [-1.06, 2.43, 26.01], [0.99, 9.56, 26.47], [1.75, 5.11, 49.34], [-0.19, 4.24, 48.45], [2.39, 7.41, 48.29], [-2.07, 10.97, 48.32], [2.07, 5.95, 48.1], [-0.94, 8.61, 48.27], [-4.12, 11.87, 47.99], [0.0, 12.8, 47.47], [-2.2, 5.49, 47.99], [-7.47, 9.24, 47.48], [0.8, 5.77, 47.16], [-1.33, 9.88, 47.53], [-6.55, 11.66, 47.5], [-4.98, 9.77, 47.34], [-1.63, 3.03, 47.21], [2.08, 9.33, 47.14], [-4.67, 14.12, 47.32], [-0.0, 10.58, 47.03], [-6.41, 10.2, 46.96], [-1.98, 13.44, 46.48], [-1.12, 7.06, 46.55], [-3.16, 15.75, 46.39], [-2.06, 9.43, 46.22], [-1.71, 3.31, 45.68], [-3.88, 11.9, 45.69], [0.63, 8.2, 45.5], [1.86, 4.21, 45.51], [-6.46, 10.27, 45.41], [-3.04, 4.06, 45.41], [2.18, 10.76, 45.05], [-2.77, 12.88, 45.26], [3.11, 7.95, 45.25], [-0.53, 4.14, 45.17], [-5.07, 7.29, 45.23], [-4.12, 9.5, 45.14], [-0.19, 10.33, 44.66], [-3.45, 14.11, 44.62], [1.75, 7.69, 44.56], [-1.79, 12.18, 44.3], [-2.04, 6.88, 44.33], [1.58, 6.21, 44.2], [-4.13, 5.57, 43.87], [-0.13, 1.04, 43.71], [-1.84, 9.23, 43.35], [1.75, 8.59, 43.32], [-6.39, 12.27, 43.33], [-2.08, 7.74, 43.04], [-4.79, 10.29, 43.03], [-0.16, 5.1, 42.96], [-4.14, 14.87, 42.54], [-7.12, 8.18, 42.52], [0.23, 11.19, 42.48], [-3.47, 7.52, 42.39], [-5.43, 11.54, 42.38], [-2.51, 4.59, 42.38], [-1.2, 2.46, 42.19], [-1.77, 14.15, 42.16], [-2.15, 11.29, 42.08], [-0.99, 7.22, 42.07], [-4.29, 12.49, 41.93], [-2.56, 3.12, 41.87], [1.74, 6.27, 41.35], [-5.22, 8.66, 41.29], [0.76, 8.64, 41.21], [-6.19, 11.04, 41.14], [-1.89, 14.19, 40.63], [-0.16, 4.82, 40.57], [-3.46, 10.08, 40.42], [-2.3, 6.01, 40.41], [-2.69, 3.16, 40.33], [-3.25, 14.85, 40.3], [-1.94, 12.72, 40.12], [0.98, 5.77, 40.11], [-0.99, 9.79, 40.11], [-4.68, 6.12, 40.01], [2.68, 9.14, 39.98], [-0.31, 2.44, 39.95], [-4.3, 12.21, 39.54], [0.34, 7.02, 39.46], [-2.37, 9.56, 39.46], [1.94, 5.04, 39.16], [-6.19, 8.71, 39.18], [-2.6, 8.07, 39.14], [-4.31, 16.26, 38.74], [-0.33, 11.76, 38.63], [-6.0, 11.09, 38.23], [-2.41, 10.45, 38.19], [-2.62, 5.27, 38.21], [-6.23, 9.6, 37.91], [-1.02, 3.3, 37.9], [-4.31, 6.95, 37.83], [-0.37, 7.87, 37.42], [0.61, 10.03, 37.4], [-3.92, 13.04, 37.36], [-7.62, 9.37, 37.27], [-1.66, 4.54, 37.26], [-2.7, 15.29, 37.26], [-1.39, 13.17, 37.07], [2.0, 7.15, 37.04], [1.62, 4.3, 36.96], [-5.14, 9.07, 36.95], [-0.52, 5.5, 36.81], [-2.75, 13.83, 36.74], [-2.41, 8.13, 36.23], [-1.45, 1.67, 36.17], [-3.39, 10.5, 36.08], [-2.42, 4.04, 36.01], [1.88, 7.19, 35.5], [-4.31, 6.67, 35.44], [0.31, 3.09, 35.3], [-6.45, 7.86, 35.29], [-2.88, 13.87, 35.21], [0.52, 7.86, 35.18], [1.83, 5.72, 34.99], [-3.18, 7.63, 34.99], [-5.14, 11.65, 34.98], [3.05, 7.97, 34.89], [-1.48, 10.99, 34.85], [-0.5, 13.15, 34.83], [-0.53, 5.21, 34.42], [-3.81, 8.87, 34.34], [-6.52, 11.42, 34.33], [-2.22, 6.89, 34.04], [1.56, 10.59, 34.11], [-6.73, 9.92, 34.03], [-0.54, 9.27, 33.7], [-4.48, 13.6, 33.52], [-2.27, 4.1, 33.15], [1.36, 3.42, 33.04], [-2.83, 15.9, 33.02], [1.54, 11.45, 32.84], [-1.27, 13.89, 32.79], [3.48, 8.83, 32.72], [-4.51, 9.61, 32.25], [-3.6, 11.82, 32.2], [-0.11, 6.16, 32.23], [0.17, 11.16, 32.16], [-1.89, 15.12, 32.08], [1.12, 8.4, 32.33], [2.42, 6.28, 31.94], [-2.15, 8.98, 31.96], [-2.51, 6.11, 31.9], [-1.32, 2.1, 31.87], [-4.7, 7.19, 31.62], [1.07, 6.99, 31.71], [-6.57, 9.78, 31.15], [-1.59, 12.2, 31.15], [0.49, 3.25, 30.86], [-2.68, 14.53, 30.88], [-2.22, 8.98, 30.42], [3.3, 8.64, 30.26], [-3.88, 4.79, 30.31], [1.14, 9.76, 30.27], [0.96, 7.28, 30.18], [-3.65, 9.37, 30.01], [-2.04, 7.5, 29.93], [-7.21, 9.25, 29.84], [-1.38, 4.53, 30.23], [-1.17, 9.94, 29.85], [1.55, 4.78, 29.48], [-4.64, 15.21, 29.78], [-4.39, 7.16, 29.27], [0.51, 1.61, 28.93], [-2.7, 4.27, 29.45], [-6.45, 8.11, 29.15], [1.1, 11.69, 29.03], [-0.47, 6.18, 28.88], [-2.62, 5.3, 28.28]], "relaxed_positions_A": [[-1.0, 8.39, 6.66], [-2.98, 6.66, 7.02], [-1.0, 8.86, 9.22], [-2.98, 6.16, 9.57], [-0.99, 7.2, 12.27], [-2.97, 4.5, 12.62], [-0.99, 6.71, 14.86], [-2.97, 4.98, 15.21], [-0.99, 8.3, 17.85], [-2.97, 6.57, 18.2], [-0.99, 8.78, 20.44], [-2.97, 6.08, 20.79], [-0.97, 7.23, 23.48], [-2.97, 4.49, 23.39], [-0.97, 6.59, 26.01], [-2.99, 4.8, 26.14], [-1.0, 12.82, 6.66], [-2.98, 11.09, 7.02], [-1.0, 13.29, 9.22], [-2.98, 10.59, 9.57], [-0.99, 11.62, 12.27], [-2.97, 8.92, 12.62], [-0.99, 11.13, 14.86], [-2.97, 9.41, 15.21], [-0.99, 12.72, 17.85], [-2.97, 11.0, 18.2], [-0.99, 13.21, 20.44], [-2.97, 10.51, 20.79], [-0.99, 11.64, 23.39], [-2.99, 8.91, 23.88], [-1.02, 11.14, 26.02], [-2.95, 9.41, 26.42], [-4.96, 8.39, 6.66], [-2.98, 15.51, 7.02], [-4.96, 8.86, 9.22], [-2.98, 15.02, 9.57], [-4.95, 7.2, 12.27], [-2.97, 13.35, 12.62], [-4.95, 6.71, 14.86], [-2.97, 13.83, 15.21], [-4.95, 8.3, 17.85], [-2.97, 15.42, 18.2], [-4.95, 8.78, 20.44], [-2.97, 14.93, 20.79], [-5.01, 7.22, 23.56], [-2.97, 13.34, 23.96], [-4.98, 6.73, 26.2], [-2.92, 13.79, 26.5], [-4.96, 12.82, 6.66], [0.99, 2.23, 7.02], [-4.96, 13.29, 9.22], [-6.94, 10.59, 9.57], [-4.95, 11.62, 12.27], [-6.93, 8.92, 12.62], [-4.95, 11.13, 14.86], [-6.93, 9.41, 15.21], [-4.95, 12.72, 17.85], [-6.93, 11.0, 18.2], [-4.95, 13.21, 20.44], [-6.93, 10.51, 20.79], [-4.92, 11.56, 23.52], [-6.95, 8.96, 23.82], [-4.96, 11.16, 26.12], [-7.02, 9.5, 26.57], [2.97, 8.39, 6.66], [0.99, 6.66, 7.02], [2.96, 8.86, 9.22], [0.98, 6.16, 9.57], [2.97, 7.2, 12.27], [0.99, 4.5, 12.62], [2.97, 6.71, 14.86], [0.99, 4.98, 15.21], [2.97, 8.3, 17.85], [0.99, 6.57, 18.2], [2.97, 8.78, 20.44], [0.99, 6.08, 20.79], [3.01, 7.23, 23.61], [1.02, 4.44, 23.74], [-4.96, 15.45, 26.26], [1.06, 4.72, 26.26], [-1.0, 3.97, 6.66], [0.99, 11.09, 7.02], [-1.0, 4.43, 9.22], [0.98, 10.59, 9.57], [-0.99, 2.77, 12.27], [0.99, 8.92, 12.62], [-0.99, 2.28, 14.86], [0.99, 9.41, 15.21], [-0.99, 3.87, 17.85], [0.99, 11.0, 18.2], [-0.99, 4.36, 20.44], [0.99, 10.51, 20.79], [-1.02, 2.73, 23.36], [1.01, 8.94, 23.97], [-1.06, 2.4, 25.98], [0.98, 9.57, 26.5], [1.75, 5.13, 49.33], [-0.19, 4.26, 48.45], [2.39, 7.43, 48.28], [-2.08, 10.99, 48.31], [2.07, 5.97, 48.09], [-0.94, 8.63, 48.26], [-4.12, 11.89, 47.98], [0.0, 12.82, 47.46], [-2.2, 5.51, 47.99], [-7.47, 9.26, 47.47], [0.8, 5.79, 47.15], [-1.33, 9.89, 47.53], [-6.55, 11.68, 47.5], [-4.98, 9.78, 47.33], [-1.63, 3.05, 47.21], [2.08, 9.34, 47.13], [-4.68, 14.13, 47.32], [-0.01, 10.6, 47.03], [-6.41, 10.21, 46.95], [-1.98, 13.45, 46.48], [-1.12, 7.08, 46.54], [-3.16, 15.77, 46.38], [-2.06, 9.45, 46.22], [-1.71, 3.33, 45.67], [-3.88, 11.91, 45.68], [0.63, 8.22, 45.5], [1.86, 4.23, 45.5], [-6.46, 10.28, 45.4], [-3.05, 4.07, 45.4], [2.17, 10.78, 45.04], [-2.77, 12.9, 45.25], [3.11, 7.96, 45.24], [-0.53, 4.16, 45.16], [-5.07, 7.31, 45.22], [-4.12, 9.52, 45.13], [-0.2, 10.34, 44.66], [-3.45, 14.13, 44.61], [1.74, 7.71, 44.55], [-1.79, 12.2, 44.29], [-2.04, 6.9, 44.32], [1.58, 6.23, 44.2], [-4.13, 5.58, 43.86], [-0.13, 1.06, 43.7], [-1.85, 9.25, 43.34], [1.75, 8.61, 43.31], [-6.39, 12.28, 43.32], [-2.08, 7.76, 43.03], [-4.79, 10.31, 43.02], [-0.16, 5.12, 42.95], [-4.14, 14.88, 42.53], [-7.12, 8.19, 42.52], [0.23, 11.21, 42.47], [-3.47, 7.53, 42.38], [-5.43, 11.55, 42.37], [-2.51, 4.6, 42.37], [-1.2, 2.48, 42.19], [-1.77, 14.17, 42.15], [-2.15, 11.31, 42.07], [-0.99, 7.24, 42.06], [-4.29, 12.51, 41.92], [-2.56, 3.14, 41.86], [1.74, 6.29, 41.35], [-5.22, 8.68, 41.28], [0.76, 8.66, 41.2], [-6.19, 11.06, 41.13], [-1.89, 14.2, 40.62], [-0.16, 4.83, 40.56], [-3.46, 10.1, 40.41], [-2.3, 6.03, 40.4], [-2.69, 3.18, 40.33], [-3.25, 14.87, 40.29], [-1.94, 12.74, 40.11], [0.98, 5.79, 40.11], [-0.99, 9.81, 40.1], [-4.68, 6.13, 40.0], [2.68, 9.15, 39.97], [-0.31, 2.46, 39.94], [-4.3, 12.23, 39.53], [0.34, 7.03, 39.46], [-2.37, 9.58, 39.45], [1.93, 5.05, 39.16], [-6.19, 8.73, 39.17], [-2.6, 8.09, 39.13], [-4.31, 16.28, 38.73], [-0.34, 11.78, 38.63], [-6.0, 11.1, 38.22], [-2.41, 10.46, 38.19], [-2.62, 5.29, 38.2], [-6.23, 9.62, 37.91], [-1.02, 3.31, 37.9], [-4.31, 6.97, 37.83], [-0.37, 7.89, 37.41], [0.61, 10.05, 37.39], [-3.92, 13.06, 37.35], [-7.62, 9.39, 37.26], [-1.66, 4.56, 37.25], [-2.71, 15.31, 37.25], [-1.39, 13.18, 37.06], [2.0, 7.17, 37.03], [1.62, 4.32, 36.95], [-5.15, 9.09, 36.94], [-0.52, 5.51, 36.8], [-2.75, 13.85, 36.74], [-2.41, 8.14, 36.22], [-1.45, 1.69, 36.16], [-3.39, 10.52, 36.08], [-2.42, 4.06, 36.01], [1.88, 7.21, 35.5], [-4.31, 6.69, 35.44], [0.31, 3.1, 35.29], [-6.45, 7.88, 35.28], [-2.88, 13.89, 35.2], [0.52, 7.87, 35.17], [1.83, 5.74, 34.99], [-3.18, 7.64, 34.98], [-5.14, 11.67, 34.98], [3.05, 7.99, 34.88], [-1.48, 11.01, 34.85], [-0.5, 13.17, 34.82], [-0.53, 5.23, 34.41], [-3.81, 8.89, 34.33], [-6.53, 11.43, 34.33], [-2.22, 6.91, 34.03], [1.56, 10.62, 34.11], [-6.74, 9.94, 34.03], [-0.54, 9.29, 33.67], [-4.48, 13.62, 33.49], [-2.28, 4.12, 33.15], [1.36, 3.44, 33.03], [-2.82, 15.91, 33.03], [1.53, 11.48, 32.83], [-1.26, 13.91, 32.79], [3.48, 8.84, 32.7], [-4.52, 9.61, 32.24], [-3.59, 11.83, 32.2], [-0.1, 6.2, 32.24], [0.16, 11.19, 32.16], [-1.89, 15.13, 32.08], [1.13, 8.43, 32.32], [2.42, 6.32, 31.94], [-2.16, 8.97, 31.97], [-2.51, 6.14, 31.88], [-1.33, 2.12, 31.87], [-4.71, 7.21, 31.61], [1.06, 7.02, 31.7], [-6.59, 9.77, 31.17], [-1.59, 12.24, 31.12], [0.49, 3.26, 30.83], [-2.69, 14.54, 30.89], [-2.23, 9.01, 30.42], [3.29, 8.66, 30.25], [-3.88, 4.84, 30.3], [1.14, 9.79, 30.27], [0.95, 7.31, 30.17], [-3.66, 9.4, 30.02], [-2.05, 7.54, 29.91], [-7.22, 9.27, 29.84], [-1.38, 4.58, 30.23], [-1.18, 9.99, 29.88], [1.56, 4.81, 29.51], [-4.64, 15.24, 29.77], [-4.38, 7.21, 29.24], [0.5, 1.65, 28.96], [-2.7, 4.31, 29.45], [-6.45, 8.13, 29.16], [1.1, 11.73, 29.03], [-0.47, 6.21, 28.85], [-2.61, 5.34, 28.27]], "largest_force_eV_per_A": 0.027}, "notes_on_the_results": {"warnings": ["In the slab of Ca₅P₃O₁₂F, the elements' potentials have shifted from the bulk's by amounts that differ by 0.25 eV, and their mean places its edges.", "Ca₅P₃O₁₂F's bare levels, and so the dipole, are those of its partly filled plane, and may be far from a real surface's. So may the line-up, where the crystals hardly bond."]}, "run_times": ["structure search with the learned potential PET-MAD and D3 (264 atoms): 746 s on 16 vCPUs (AMD EPYC).", "r²SCAN+rVV10 potentials and edges of a bulk crystal in our DFT code, 2 runs (8 to 42 atoms): 8 to 20 s each on 16 vCPUs (AMD EPYC, Intel Xeon).", "HSE06 band edges of a bulk crystal in our DFT code (8 atoms): 20 s on 16 vCPUs (Intel Xeon).", "HSE06 band edges of a bulk crystal in our DFT code (42 atoms): 17 s on 60 vCPUs (AMD EPYC).", "r²SCAN+rVV10 relaxation of a slab in our DFT code, 3 runs (96 to 264 atoms): 124 to 1,280 s each on 16 vCPUs (Intel Xeon).", "r²SCAN+rVV10 single point of a slab in our DFT code (264 atoms): 256 s on 60 vCPUs (Intel Xeon).", "r²SCAN+rVV10 single point of a slab in our DFT code, 2 runs (96 to 168 atoms): 63 to 97 s each on 16 vCPUs (AMD EPYC)."]}